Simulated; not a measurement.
{"title": "H dissolved in Ta₂N, between its sites and at its vacancies", "series": ["H in conducting nitrides, at vacancies", "H in conducting nitrides, between the sites", "Light impurities in Ta₂N, at N vacancies", "Light impurities in Ta₂N, at Ta vacancies", "Light impurities in Ta₂N, between the sites"], "method": "Plane-wave PAW DFT in VASP 6.6.1, in a neutral periodic cell of the ideal crystal, of fixed size, with no spin–orbit coupling. The supercells have no spin, though PBEsol tested the guest's main structures for a moment. The learned potentials PET-OMat-S 1.0 and PET-MAD-S 1.6 proposed structures and shaped the optimiser's steps, and give none of the values. r²SCAN relaxed them with quicker settings: a coarse 2×2×2 k-mesh, a smearing of 0.2 eV, a cutoff of 400 eV, and softer PAW datasets, some with fewer semicore shells. Those also gave the guest's force constants, by central differences with the host held still. Its final energies are single points at 500 eV, with the recommended or harder datasets, on a 5×5×5 mesh in the coarse mesh's density (Harris's energy), extrapolated from a smearing of 0.1 eV to none. For those each structure was given any symmetry that it had within 0.1 Å, and stretched to those datasets' lattice, which was relaxed at 800 eV. r²SCAN+rVV10, PBEsol and RPBE gave single points at those structures on the coarse mesh, stretched to each one's own lattice (for r²SCAN+rVV10 only to first order, by the pressure), and take r²SCAN's correction for the mesh and its force constants. Each relaxed its own gases and elements.", "search": "Each potential relaxed the guest from starts all over the crystal and within 2.8 Å of each vacancy, and shook the lowest forms. Forms with a neighbour of another element in the vacancy, and the guest at that neighbour's site, were also sought. r²SCAN screened the unlike low ones by single points, and relaxed the likeliest. A lower form can be missed, and the guest meets no other defect or guest. Twenty random cases were searched again, harder and from another seed but with the same potentials. They gave no lower interstitial, and one trap that was 0.04 eV lower. ", "definitions": "A solution energy is that of putting one guest atom in the crystal, in the lowest form found, and is positive where that costs energy. It's static unless it has the zero-point energies, of the guest and the gas alone. At a vacancy the guest may take the empty site or lie beside it, and the removed atom joins its own pure element (N₂ gas; body-centred cubic Ta), so those energies are lower in a crystal that is poor in that element, and the sites are not for one equilibrium. A binding energy is that gained when an interstitial guest meets a vacancy that is already there. A solubility is the guests per host atom in equilibrium with 1 bar of each named gas, for an ideal gas and guests that don't meet. Above about −2 it only says how far the guest's activity must fall for the solution to be dilute, and any compound that the guest forms with the host would cap it. Values at a temperature count the guest's own harmonic vibrations and its equivalent places, but not the host's vibrations, expansion, melting or changes of phase, which can be worth a decade or two. A relaxation volume is the defect's swelling of the crystal at a fixed shape: the rise in the cell's pressure times its volume, over the bulk modulus for an even scaling of the perfect crystal. A free crystal's can differ much where the crystal is anisotropic or its atoms shift under pressure, and a small one even in sign. The strain energy is roughly what the even swelling would release, and hasn't been taken off.", "known_errors": "We found no sound measurement for this sort of guest and host, so these values are unchecked. In tests, a still finer mesh moved solution and binding energies by up to 0.07 eV (6%) in eight cases, harder datasets at 600 eV by up to 0.04 eV (1%) in six, and a self-consistent density moved five solution energies by up to 0.03 eV (1%). Seventeen metals' vacancies were within 3% of a second program's. The fine mesh's own correction can be 0.6 eV (20 to 60%), so the other methods, which borrow it, aren't wholly independent. The cell's size wasn't tested. Relaxation volumes come from the coarse mesh, and were up to 12% off for five interstitials, and probably about 20% for copper's vacancy, though one doubtful test gave 50%.", "host": {"name": "Ta₂N", "structure": "ε-Fe₂N type, a hexagonal metal with half its octahedral holes filled", "space_group": "P-31m (162)", "r²SCAN lattice constants, Å": [5.297, 5.297, 4.936], "r²SCAN bulk modulus, under a uniform stretch with no relaxation, GPa": 302, "supercell": "108 sites, about 12 Å or more from their images", "formation energy, eV per atom": {"r²SCAN": -1.01, "r²SCAN+rVV10": -1.06, "PBEsol": -1.05, "RPBE": -0.78}, "r²SCAN mean Bader charges, e": {"Ta": 0.9, "N": -1.81}}, "forms": {"as an interstitial": {"solution energy, eV": {"from H₂ gas": {"static": {"r²SCAN": 0.29, "r²SCAN+rVV10": 0.24, "PBEsol": 0.05, "RPBE": 0.43}, "with zero-point energies": {"r²SCAN": 0.29, "r²SCAN+rVV10": 0.23, "PBEsol": 0.06, "RPBE": 0.43}}}, "agreement": "r²SCAN, r²SCAN+rVV10, PBEsol and RPBE put the static solution energy from H₂ gas from 0.05 to 0.43 eV, a spread of 131% of r²SCAN's value.", "log₁₀ of the solubility in this form": {"under H₂": {"100 °C": {"r²SCAN": -7.3, "r²SCAN+rVV10": -6.7, "PBEsol": -4.3, "RPBE": -9.3}, "400 °C": {"r²SCAN": -5.7, "r²SCAN+rVV10": -5.3, "PBEsol": -4.0, "RPBE": -6.8}, "800 °C": {"r²SCAN": -4.9, "r²SCAN+rVV10": -4.6, "PBEsol": -3.8, "RPBE": -5.6}}}, "r²SCAN's lowest form": {"form": "The guest lies 2.16 Å from the nearest site, which is one of Ta.", "guest's nearest atoms' distances, Å": {"Ta": [2.17, 2.17, 2.17, 2.17, 2.17, 2.17], "N": [2.49, 2.49]}, "guest's Bader charge, e": -0.66, "guest's Bader volume, Å³": 4.6, "quanta of the guest's vibrations, meV": [60, 61, 147], "relaxation volume, Å³": 1.0, "strain energy of the fixed cell, eV": 0.0, "atoms around the guest (x y z from it, Å)": "Ta 0.88 -1.53 1.26; Ta 0.88 1.53 1.26; Ta 1.77 0.00 -1.26; Ta -1.77 0.00 1.26; Ta -0.88 -1.53 -1.26; Ta -0.88 1.53 -1.26; N 0.00 0.00 -2.49; N 0.00 0.00 2.49; N -2.65 -1.53 0.00; N -2.65 1.53 0.00; N 2.65 1.53 0.00; N 2.65 -1.53 0.00; N 0.00 3.06 0.00; N 0.00 -3.06 0.00"}, "other low forms": [{"static energy over that form, eV": {"r²SCAN": 0.05, "r²SCAN+rVV10": 0.05, "PBEsol": 0.06, "RPBE": 0.06}, "in r²SCAN": {"form": "The guest lies 2.14 Å from the nearest site, which is one of Ta.", "guest's nearest atoms' distances, Å": {"Ta": [2.16, 2.16, 2.16, 2.16, 2.16, 2.16], "N": [2.49, 2.49]}, "guest's Bader charge, e": -0.64, "guest's Bader volume, Å³": 4.5, "quanta of the guest's vibrations, meV": [65, 66, 142], "relaxation volume, Å³": 1.0, "strain energy of the fixed cell, eV": 0.0, "atoms around the guest (x y z from it, Å)": "Ta 1.77 0.01 1.23; Ta -0.88 -1.54 1.23; Ta -0.90 1.53 1.23; Ta 0.90 1.53 -1.23; Ta 0.88 -1.54 -1.23; Ta -1.77 0.01 -1.23; N 0.00 0.00 2.49; N 0.00 0.00 -2.49; N 2.65 1.53 0.00; N 0.00 -3.06 0.00; N -2.65 1.53 0.00"}}]}, "at the N vacancy": {"site": "N has 2 kinds of site, and its lowest vacancy found is on the Wyckoff site 2d with or without the guest.", "lone vacancy's formation energy, eV": {"r²SCAN": 3.34, "r²SCAN+rVV10": 3.51, "PBEsol": 3.45, "RPBE": 2.59}, "solution energy, with the making of the vacancy, eV": {"from H₂ gas": {"static": {"r²SCAN": 2.95, "r²SCAN+rVV10": 3.07, "PBEsol": 2.88, "RPBE": 2.4}, "with zero-point energies": {"r²SCAN": 2.96, "r²SCAN+rVV10": 3.08, "PBEsol": 2.89, "RPBE": 2.4}}}, "binding energy, eV": {"static": {"r²SCAN": 0.67, "r²SCAN+rVV10": 0.68, "PBEsol": 0.63, "RPBE": 0.61}, "with zero-point energies": {"r²SCAN": 0.67, "r²SCAN+rVV10": 0.67, "PBEsol": 0.62, "RPBE": 0.61}}, "agreement": "r²SCAN, r²SCAN+rVV10, PBEsol and RPBE put the static binding energy from 0.61 to 0.68 eV, a spread of 10% of r²SCAN's value.", "log₁₀ of the vacancies per host atom that would trap half of the guests": {"100 °C": {"r²SCAN": -9.8, "r²SCAN+rVV10": -9.8, "PBEsol": -9.2, "RPBE": -9.0}, "400 °C": {"r²SCAN": -5.6, "r²SCAN+rVV10": -5.6, "PBEsol": -5.3, "RPBE": -5.2}, "800 °C": {"r²SCAN": -3.7, "r²SCAN+rVV10": -3.7, "PBEsol": -3.4, "RPBE": -3.4}}, "in r²SCAN": {"form": "The guest is on a site of N, 0.0 Å from its centre.", "guest's nearest atoms' distances, Å": {"Ta": [2.15, 2.15, 2.15, 2.15, 2.15, 2.15]}, "guest's Bader charge, e": -0.69, "guest's Bader volume, Å³": 4.6, "quanta of the guest's vibrations, meV": [86, 96, 96], "relaxation volume, Å³": -1.3, "strain energy of the fixed cell, eV": 0.0, "atoms around the guest (x y z from it, Å)": "Ta -1.75 -0.02 1.24; Ta -0.89 -1.51 -1.24; Ta -0.86 1.53 -1.24; Ta 0.86 1.53 1.24; Ta 0.89 -1.51 1.24; Ta 1.75 -0.02 -1.24; N 0.00 3.08 0.00; N -2.67 -1.54 0.00; N 2.67 -1.54 0.00"}}, "at the Ta vacancy": {"lone vacancy's formation energy, eV": {"r²SCAN": 2.47, "r²SCAN+rVV10": 2.65, "PBEsol": 2.73, "RPBE": 2.2}, "solution energy, with the making of the vacancy, eV": {"from H₂ gas": {"static": {"r²SCAN": 2.02, "r²SCAN+rVV10": 2.16, "PBEsol": 2.18, "RPBE": 1.96}, "with zero-point energies": {"r²SCAN": 2.1, "r²SCAN+rVV10": 2.23, "PBEsol": 2.26, "RPBE": 2.04}}}, "binding energy, eV": {"static": {"r²SCAN": 0.73, "r²SCAN+rVV10": 0.73, "PBEsol": 0.6, "RPBE": 0.67}, "with zero-point energies": {"r²SCAN": 0.65, "r²SCAN+rVV10": 0.66, "PBEsol": 0.52, "RPBE": 0.59}}, "agreement": "r²SCAN, r²SCAN+rVV10, PBEsol and RPBE put the static binding energy from 0.60 to 0.73 eV, a spread of 18% of r²SCAN's value.", "log₁₀ of the vacancies per host atom that would trap half of the guests": {"100 °C": {"r²SCAN": -9.5, "r²SCAN+rVV10": -9.6, "PBEsol": -7.8, "RPBE": -8.7}, "400 °C": {"r²SCAN": -5.3, "r²SCAN+rVV10": -5.4, "PBEsol": -4.4, "RPBE": -4.9}, "800 °C": {"r²SCAN": -3.3, "r²SCAN+rVV10": -3.3, "PBEsol": -2.7, "RPBE": -3.1}}, "in r²SCAN": {"form": "The guest lies 1.46 Å from the nearest site, which is one of Ta. Site with no atom of its own within 0.7 Å: Ta (1.5 Å from the guest).", "guest's nearest atoms' distances, Å": {"Ta": [1.92, 2.05, 2.05], "N": [2.31]}, "guest's Bader charge, e": -0.5, "guest's Bader volume, Å³": 5.7, "quanta of the guest's vibrations, meV": [116, 126, 177], "relaxation volume, Å³": -3.5, "strain energy of the fixed cell, eV": 0.01, "atoms around the guest (x y z from it, Å)": "Ta 0.22 -0.38 1.86; Ta -0.69 -1.83 -0.62; Ta 1.93 -0.31 -0.62; N 1.11 -1.93 0.61; N 1.14 1.18 -1.88; N -1.59 -0.39 -1.88; Ta 0.21 -0.36 -3.04; N -1.55 2.69 0.61; Ta 0.21 2.66 1.76; Ta -2.40 1.15 1.76; Ta -3.31 -0.38 -0.63; Ta 1.98 2.68 -0.63; N 1.11 1.15 3.08; N -1.55 -0.38 3.08"}}}, "run_times": ["a perfect crystal, relaxed in r²SCAN in VASP, 3 runs (1 to 9 atoms): 60 to 1,404 s each on 32 vCPUs (AMD EPYC, Intel Xeon).", "a perfect crystal, relaxed in PBEsol in VASP, 2 runs (1 to 9 atoms): 65 to 1,198 s each on 32 vCPUs (Intel Xeon).", "a perfect crystal, relaxed in RPBE in VASP, 2 runs (1 to 9 atoms): 53 to 1,016 s each on 32 vCPUs (AMD EPYC, Intel Xeon).", "a perfect crystal, relaxed in r²SCAN+rVV10 in VASP, 2 runs (1 to 9 atoms): 73 to 1,318 s each on 32 vCPUs (AMD EPYC).", "a reference gas, relaxed in r²SCAN in VASP, with its vibrations, 2 runs (2 atoms): 197 to 351 s each on 16 vCPUs (AMD EPYC).", "a reference gas, relaxed in PBEsol in VASP, with its vibrations, 2 runs (2 atoms): 131 to 195 s each on 16 vCPUs (AMD EPYC).", "a reference gas, relaxed in RPBE in VASP, with its vibrations, 2 runs (2 atoms): 90 to 185 s each on 16 vCPUs (AMD EPYC).", "a reference gas, relaxed in r²SCAN+rVV10 in VASP, with its vibrations, 2 runs (2 atoms): 550 to 1,448 s each on 16 vCPUs (AMD EPYC).", "single points in r²SCAN and r²SCAN+rVV10 in VASP, with Bader charges by critic2, and r²SCAN's levels on the fine mesh, 9 runs (107 to 109 atoms): 2,645 to 6,377 s each on 32 vCPUs (AMD EPYC, Intel Xeon).", "a PBEsol single point in VASP, on the coarse mesh, 9 runs (107 to 109 atoms): 613 to 1,387 s each on 16 vCPUs (AMD EPYC).", "a RPBE single point in VASP, on the coarse mesh, 9 runs (107 to 109 atoms): 792 to 1,140 s each on 16 vCPUs (AMD EPYC, Intel Xeon).", "a search for forms and paths with the learned potential PET-OMat-S 1.0, which only proposes structures (109 atoms): 534 s on 8 vCPUs (Intel Xeon).", "a search for forms and paths with the learned potential PET-MAD-S 1.6, which only proposes structures (109 atoms): 1,271 s on 8 vCPUs (AMD EPYC).", "the choice of the next runs, with any further paths from the learned potential PET-OMat-S 1.0, 3 runs: 2 s each on 4 vCPUs (AMD EPYC, Intel Xeon).", "a r²SCAN single point in VASP, to screen a proposed structure, 32 runs (107 to 109 atoms): 453 to 1,092 s each on 16 vCPUs (AMD EPYC, Intel Xeon).", "a r²SCAN relaxation in VASP, with the guest's force constants, 6 runs (108 to 109 atoms): 1,462 to 2,025 s each on 32 vCPUs (AMD EPYC).", "a r²SCAN search for a saddle in VASP, with the guest's force constants and a descent to its ends, 2 runs (109 atoms): 4,186 to 5,272 s each on 32 vCPUs (AMD EPYC, Intel Xeon).", "PBEsol single points in VASP, with and without spin, 4 runs (108 to 109 atoms): 1,336 to 1,775 s each on 16 vCPUs (AMD EPYC, Intel Xeon).", "a search for single sites' forms with the learned potential PET-MAD-S 1.6, which only proposes structures, 2 runs (107 atoms): 471 to 826 s each on 4 vCPUs (AMD EPYC).", "a search for single sites' forms with the learned potential PET-OMat-S 1.0, which only proposes structures, 2 runs (107 atoms): 535 to 599 s each on 4 vCPUs (AMD EPYC).", "a r²SCAN relaxation in VASP, 3 runs (107 atoms): 911 to 1,041 s each on 32 vCPUs (AMD EPYC).", "a search for the guest's forms at a vacancy with the learned potential PET-OMat-S 1.0, which only proposes structures, 4 runs (108 atoms): 179 to 318 s each on 8 vCPUs (AMD EPYC).", "a search for the guest's forms at a vacancy with the learned potential PET-MAD-S 1.6, which only proposes structures, 2 runs (108 atoms): 230 to 396 s each on 8 vCPUs (AMD EPYC)."]}